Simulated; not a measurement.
{"formula": "Y11Nb3O24", "space_group": "P1", "property": "surface energy and band edges", "of": {"face": "(2 -1 1)", "terminations": ["O, with 2 O at 0.71 Å beneath it as cut", "2 O, with O at 0.16 Å and 2 O at 0.26 Å beneath it as cut"]}, "method": {"name": "r²SCAN on a slab", "program": "dft"}, "notes": ["The cut parts a slightly buckled plane of atoms, and a face that ends in the whole plane can have very different values.", "The cut breaks 12.4 Y–O (2.17 to 2.58 Å) and 2.9 Nb–O (1.94 to 2.05 Å) bonds per nm², for the two new faces together.", "The slab's two sides differ, so its energy and stress are their means, and any pair of numbers is in the order of the terminations.", "The slab is bare and stoichiometric. A learned potential (PET-OMat) chose its cut.", "The remaining notes are on the crystal's structure and ground state.", "In a wide-gap oxide of Ti, V, Nb, Ta, Mo or W, the gap in r²SCAN is typically 0 to 15% below the measured edge of absorption, by our tests."], "caution": "Some of these results are doubtful; see the notes after them.", "structure": {"cell": {"a": 8.298, "b": 8.341, "c": 8.4, "alpha": 70.84, "beta": 72.43, "gamma": 71.55}, "sites": [["Y", "1a", 0, 0, 0], ["Y", "1a", 0.0204, 0.8065, 0.6688], ["Y", "1a", 0.1928, 0.3597, 0.8846], ["Y", "1a", 0.2224, 0.1716, 0.547], ["Y", "1a", 0.3222, 0.9756, 0.2096], ["Y", "1a", 0.4964, 0.4984, 0.4829], ["Y", "1a", 0.5272, 0.3044, 0.1543], ["Y", "1a", 0.6888, 0.8657, 0.3792], ["Y", "1a", 0.715, 0.6658, 0.0452], ["Y", "1a", 0.8331, 0.4644, 0.6923], ["Y", "1a", 0.8868, 0.1964, 0.3512], ["Nb", "1a", 0.1001, 0.5956, 0.2815], ["Nb", "1a", 0.4001, 0.6835, 0.8271], ["Nb", "1a", 0.6059, 0.0815, 0.7666], ["O", "1a", 0.0108, 0.3782, 0.4073], ["O", "1a", 0.034, 0.2408, 0.7827], ["O", "1a", 0.0963, 0.1706, 0.1104], ["O", "1a", 0.1175, 0.0065, 0.4537], ["O", "1a", 0.1865, 0.802, 0.1727], ["O", "1a", 0.2107, 0.8894, 0.7831], ["O", "1a", 0.2713, 0.5255, 0.0262], ["O", "1a", 0.2862, 0.5992, 0.6936], ["O", "1a", 0.3163, 0.4416, 0.3597], ["O", "1a", 0.3969, 0.2278, 0.6747], ["O", "1a", 0.4436, 0.0749, 0.354], ["O", "1a", 0.4725, 0.1635, 0.9811], ["O", "1a", 0.5074, 0.8576, 0.8767], ["O", "1a", 0.5357, 0.7502, 0.2789], ["O", "1a", 0.5816, 0.6678, 0.6145], ["O", "1a", 0.6076, 0.5138, 0.9248], ["O", "1a", 0.6816, 0.417, 0.2542], ["O", "1a", 0.6988, 0.2913, 0.6364], ["O", "1a", 0.7441, 0.9874, 0.5636], ["O", "1a", 0.777, 0.0915, 0.1902], ["O", "1a", 0.8136, 0.9446, 0.8689], ["O", "1a", 0.9042, 0.7136, 0.1715], ["O", "1a", 0.9418, 0.5673, 0.8504], ["O", "1a", 0.9678, 0.6764, 0.486]], "relaxed_in": "r²SCAN", "starting_structure": "a guess, made by putting other elements into another crystal's structure, and relaxing or resizing it with learned potentials", "slab": {"atoms": 228, "thickness_A": 17.9, "surface_cell": {"a": 12.84, "b": 13.64, "gamma": 76.1}}}, "values": {"mean_surface_energy_J_per_m2": null, "ionisation_energy_eV": null, "electron_affinity_eV": null}, "ground_state": {"method": "r²SCAN", "program": "dft", "energy_above_hull_meV_per_atom": 0, "magnetic_order": "none"}, "notes_on_the_results": {"notes": ["As cut, the slab has an electric field inside, from a polar cut or from charge that passes between its sides, and it wasn't relaxed. Another termination of this face needn't have one. Such a field tilts a slab's levels, and makes its energy depend on its thickness. So its figures are unreliable, and none is given as a value."], "on_the_method": {"known_error": "None applies, since it gives no value."}}, "run_times": {"this_property": ["The learned potential PET-OMat, first guess at the structure, which DFT may not use (38 atoms): 13 s on 4 vCPUs (AMD EPYC).", "The learned potential PET-OMat, screening and relaxations of candidate slabs, 8 runs: from 10 s (at most 128 atoms) to 7.3 min (at most 128 atoms, 12 faces) on 16 vCPUs (AMD EPYC), summing to 26 min.", "r²SCAN single point, 25 runs: from 20 s (38 atoms, 32 k-points) to 10 min (114 atoms, 36 k-points, cell with vacuum) on 16 vCPUs, summing to 77 min.", "r²SCAN single point, 3 runs (228 atoms, cell with vacuum): from 12 min to 24 min (both of those: 20 k-points) on 32 vCPUs (Intel Xeon), summing to 51 min.", "r²SCAN relaxation in a fixed cell, 6 runs (4 k-points, cell with vacuum): from 1.8 min (152 atoms, 5 steps) to 10 min (228 atoms, 8 steps) on 16 vCPUs (Intel Xeon), summing to 36 min.", "r²SCAN single point with band energies, 4 runs: from 28 s (38 atoms, 3×3×3 k-mesh, bands at 1 k-point) to 14 min (228 atoms, 4 k-points, bands at 14 k-points, cell with vacuum) on 16 vCPUs (Intel Xeon), summing to 38 min.", "r²SCAN single point with band energies (38 atoms, 12 k-points, bands at 1 k-point): 35 s on 4 vCPUs (Intel Xeon).", "HSE06 single point with band energies (38 atoms, 12 k-points, bands at 7 k-points): 2.1 min on 16 vCPUs (AMD EPYC).", "HSE06 single point, 3 runs (152 atoms, 1 k-point, cell with vacuum): 2.2 to 2.6 min each on 16 vCPUs (Intel Xeon), summing to 7.2 min.", "Together these used 77 vCPU-hours.", "These runs were for 7 cuts of its faces together."]}}